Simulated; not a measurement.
{"reaction": "MoOCl4 + cyclo[OSiH2OSiH2] → MoO(OSiH2OSiH2Cl)Cl3", "site": "cyclo[OSiH2OSiH2] stands for a siloxane ring of two Si. The surface is silica.", "what": "Exchange, which opens the ring. It breaks Mo–Cl and Si–O, and makes Mo–O and Si–Cl.", "about": "In area-selective deposition, unwanted growth often starts at a few sites or flaws of the surface that should stay bare. This is one first reaction at such a site, of a precursor, a fragment of one, an inhibitor, a co-reactant or a by-product. The second reactant is a small molecule that stands for one site of a surface, and its other groups only cap the bonds that would go on into the solid. It's free in the gas, so it lacks the solid's stiffness, crowding and neighbouring sites, and a cap that bends round and binds can set a value or a trend. Each molecule is taken as a monomer, though some dimerise, as many of Al's do. The entropies and rates are those of two free molecules, so they don't give a chance of sticking to a surface. The reaction was listed by rule, so the same pair may react faster in another way, and its molecules may never have been made. A complex may be held by a cap, and needn't be the lowest. Formulas show which atoms were joined at the start, and no multiple bonds.", "method": {"program": "PySCF 2.15.1, in Gaussian basis sets with density fitting. Elements beyond Kr have scalar-relativistic core potentials, and lighter ones no relativity.", "search": "The learned potential OrbMol-v2 searched each molecule's shapes, conformers and spins. It sought the path from random guesses with the bonds half made, and by drawing the free molecules together, and followed each saddle down on both sides. Isomers of one complex are taken to interconvert freely.", "structures": "The lowest few forms of each molecule and the lowest path's saddles were relaxed in ωB97X-D3(BJ), in def2-TZVP with def2-SVP on C and H. So were that path's intermediates, and the reactants' complex and the deepest one where the potential binds them by over 34 kJ/mol, in one whole spin. That functional also gave the harmonic vibrations (by finite differences), the dipoles, the Mayer bond orders and the Hirshfeld charges, whose free atoms are spherical, spin-restricted Hartree–Fock ones.", "energies": "Single points on those structures in def2-TZVPD, with no counterpoise correction. ωB97M-V is the main method, and each molecule has the spin that is lowest in it. Open shells are unrestricted, and so is a singlet saddle, pair's complex or molecule with a partly filled d shell, where ωB97X-D3(BJ) finds that lower. Those states were tested for stability only in that functional, from which the others start. The d⁰ molecules of Cr, Ru and Os were tested too, unless a doubt says otherwise, but are taken as open shells only where all four functionals prefer that by 8 kJ/mol or more, since exact exchange favours it. Other singlet molecules are restricted and untested. r²SCAN has no exact exchange, and usually puts barriers too low. Spin–orbit coupling is left out, but for the levels of free O, OH and halogen atoms, which are from separate first-order PBE0 runs in our DFT code.", "CCSD(T)": "On restricted Hartree–Fock orbitals with a frozen core, in def2-TZVPP, plus MP2's change on going to def2-QZVPP. It isn't extrapolated to a complete basis. Transition metals' outer s and p shells, and the d shells of Ga to Br and In to I, are correlated in these valence bases with no counterpoise correction, which overbinds their saddles and complexes (by up to 26 kJ/mol, or 39%, in a few tests in MP2).", "thermal_terms": "Ideal gases at 1 bar, of rigid rotors with unscaled harmonic vibrations, each in one conformer. The entropy of modes under about 100 cm⁻¹ is damped by Grimme's formula. All the methods share these terms.", "rates": "Transition-state theory from the free reactants over each saddle, with Eckart's tunnelling. That is in series with their meeting, as hard spheres 5 Å across, and with the products' parting, by detailed balance with such a meeting (or for a single product, with its falling apart at kT/h). They're forward rates, in the limit of high pressure, with any complex in a steady state. An error of 10 kJ/mol changes one eightfold at 300 °C. The shared entropies' error can be tenfold too, and isn't in the spread."}, "known_errors": ["Against measurements on small molecules, ωB97M-V missed three of our five marks. Its reaction enthalpies are off by 7 kJ/mol on average (8%) in 27 cases with no transition metal, which passed, and by 20 (24%) in 14 with one, which missed. Its 16 rates of abstraction are off threefold on average, which passed. Its 12 other rates are off twentyfold, and their changes between like cases by 106%, which missed. The worst are its only two of transition metals: Ti(NMe2)4 with NH3 is ten million times too slow, for no known reason, and Fe(CO)4 with H2, which changes spin, 20,000 times too fast. Its 20 activation energies are off by 7 kJ/mol (42%), which missed. In that order CCSD(T), which lacks that Ti case, is off by 6%, 16%, elevenfold, eightfold and 21%. Four more cases have no calculated rate. Nearly all the rates are of silanes and germanes, and none is of Mo, W, Ru, Rh or Ir, nor of an exchange between centres, a silylation, an addition to an oxo or a transfer of O.", "In 47 random cases with a rate, most of them small, a separate search from other random starts gave one over ten times higher in 1 (2%), by 300,000 times, and over ten times lower in 2.", "DFT refines only the potential's lowest saddle for a stage, unless that fails. ", "No site's model was checked against a measurement on a surface. So a small difference between two sites may be chance."], "molecules": {"MoOCl4": {"spin": "singlet", "reacting_bonds": ["Mo–Cl 2.27 Å, order 1.09"], "charges_e": ["Mo +0.82"], "dipole_D": 0.01, "symmetry_number": 4}, "cyclo[OSiH2OSiH2]": {"spin": "singlet", "reacting_bonds": ["Si–O 1.68 Å, order 1.06"], "charges_e": ["Si +0.50"], "dipole_D": 0.0, "symmetry_number": 4}, "MoO(OSiH2OSiH2Cl)Cl3": {"spin": "singlet", "reacting_bonds": ["Mo–O 1.84 Å, order 0.98", "Si–Cl 2.07 Å, order 1.06"], "charges_e": ["Mo +0.86", "Si +0.43"], "dipole_D": 3.3, "symmetry_number": 1}}, "the_parted_bond_in_the_product": "Mo–Cl 3.16 Å, order 0.20", "reaction_enthalpy_at_298_K_kJ_mol": {"ωB97M-V": -156.0, "PW6B95-D3(BJ)": -150.4, "PBE0-D3(BJ)": -150.2, "r²SCAN-D4": -148.1, "CCSD(T)": -151.0, "range": "7.9 kJ/mol, 5% of their mean size", "signs": "agree"}, "of_which_zero_point_kJ_mol": 4.7, "reaction_entropy_at_298_K_J_mol_K": -149.8, "ωB97M-V_reaction_free_energy_at_1_bar_kJ_mol": {"100 °C": -99.2, "200 °C": -83.0, "300 °C": -66.9, "400 °C": -50.8}, "paths": [{"whole_spin": "singlet", "tries": 192, "path": "The lowest found. A lower one may exist.", "stages": [{"saddle_between": "the reactants' complex and the product, by descents in DFT", "imaginary_mode_cm-1": "154i", "enthalpy_over_the_free_reactants_at_298_K_kJ_mol": {"ωB97M-V": -28.8, "PW6B95-D3(BJ)": -30.0, "PBE0-D3(BJ)": -28.9, "r²SCAN-D4": -24.9, "CCSD(T)": -26.1, "range": "5.1 kJ/mol, 18% of their mean size", "signs": "agree"}, "of_which_zero_point_kJ_mol": 3.3, "entropy_at_298_K_J_mol_K": -166.8, "parting": ["Mo–Cl 2.66 Å, order 0.52", "Si–O 1.91 Å, order 0.53"], "forming": ["Mo–O 2.00 Å, order 0.51", "Si–Cl 2.29 Å, order 0.71"], "charge_on_the_first_reactants_atoms_e": 0.05, "structure_Å": "Mo 0.00 0.00 0.00; Cl 1.52 -1.52 -0.80; Cl 1.74 1.73 -1.03; Cl 1.09 0.14 1.95; Cl -1.18 1.90 0.39; O -1.20 -1.07 0.29; O -0.40 0.32 -1.93; Si -0.99 -0.43 -3.33; H -2.46 -0.32 -3.39; H -0.54 -1.84 -3.40; O -0.14 0.63 -4.21; Si 0.55 1.61 -2.98; H 1.82 1.89 -3.68; H -0.31 2.78 -2.75"}], "lowest_complexes_found": [{"what": "the reactants' complex", "enthalpy_over_the_free_reactants_at_298_K_kJ_mol": {"ωB97M-V": -78.9, "PW6B95-D3(BJ)": -77.6, "PBE0-D3(BJ)": -73.7, "r²SCAN-D4": -70.0, "range": "8.9 kJ/mol, 12% of their mean size", "signs": "agree"}, "entropy_at_298_K_J_mol_K": -157.6, "parting": ["Mo–Cl 2.31 Å, order 1.03", "Si–O 1.70 Å, order 0.86"], "forming": ["Mo–O 2.28 Å, order 0.21", "Si–Cl 3.22 Å, order 0.06"], "charge_on_the_first_reactants_atoms_e": -0.03}]}], "rates": {"°C": [100, 200, 300, 400], "log10_rate_constant_cm3_per_molecule_and_s": {"ωB97M-V": [-11.2, -11.9, -12.3, -12.6], "PW6B95-D3(BJ)": [-11.0, -11.7, -12.2, -12.5], "PBE0-D3(BJ)": [-11.2, -11.9, -12.3, -12.6], "r²SCAN-D4": [-11.7, -12.3, -12.7, -12.9], "CCSD(T)": [-11.5, -12.2, -12.5, -12.8], "range": [0.7, 0.6, 0.5, 0.4]}, "ωB97M-V_log10_chance_per_collision": [-1.6, -2.3, -2.8, -3.1], "ωB97M-V_limited_at_300_°C_by": "a saddle", "ωB97M-V_tunnelling_factor_at_the_highest_saddle": [1.0, 1.0, 1.0, 1.0]}, "doubts": ["Some of these results are doubtful; see the notes after them."], "notes_on_the_results": {"doubts": ["In the product the new group has bent back and binds the metal again (Mo–Cl 3.16 Å, order 0.20), which lowers its enthalpy and entropy. A surface may not allow that, unless it's by a neighbouring group of the site itself.", "Its highest saddle lies below the free reactants in electronic energy, where transition-state theory overstates the rate. No barrier was sought on the way into the complex before it."]}, "run_times": ["search over shapes, conformers and spins, with the learned potential OrbMol-v2, 3 runs (6 to 14 atoms): 16 to 84 s each on 4 vCPUs (AMD EPYC, Intel Xeon).", "ωB97X-D3(BJ) relaxations and vibrations, and single points in four functionals, in PySCF, 2 runs (6 to 8 atoms): 87 to 326 s each on 8 vCPUs (AMD EPYC).", "ωB97X-D3(BJ) relaxations and vibrations, and single points in four functionals, in PySCF (14 atoms): 3,167 s on 16 vCPUs (AMD EPYC).", "search for a reaction's path, with the learned potential OrbMol-v2, 2 runs (14 atoms): 330 to 428 s each on 16 vCPUs (AMD EPYC, Intel Xeon).", "ωB97X-D3(BJ) saddle search and vibrations, and single points in four functionals, in PySCF (14 atoms): 4,237 s on 16 vCPUs (Intel Xeon).", "ωB97X-D3(BJ) relaxation of a complex, its vibrations, and single points in four functionals, in PySCF (14 atoms): 1,365 s on 16 vCPUs (AMD EPYC).", "CCSD(T) in a triple-zeta basis, and MP2 in that and a quadruple-zeta one, in PySCF, 2 runs (14 atoms): 8,094 to 8,581 s each on 32 vCPUs (AMD EPYC).", "CCSD(T) in a triple-zeta basis, and MP2 in that and a quadruple-zeta one, in PySCF, 2 runs (6 to 8 atoms): 163 to 504 s each on 8 vCPUs (AMD EPYC)."]}